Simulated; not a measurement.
{"formula": "Fr2In2As2O", "space_group": "C2/m", "property": "Bader charges", "method": {"name": "r²SCAN+rVV10, with Bader's analysis of the density", "program": "our DFT code", "known_error": "In our tests on over 100 crystals, our DFT code's and VASP's mean charges of an element differed by 0.01 e in the median, and by about 0.3 e at most, in perchlorates, where our DFT code's match a calculation with all the electrons."}, "notes": ["A Bader charge is not an oxidation state: in a salt it's usually smaller, and in an alloy it also counts how the atoms share the space.", "Our own script averages the atoms' charges, and gives any maximum of the density on a bond between two like atoms of a non-metal or metalloid to those atoms.", "The values leave out spin–orbit coupling.", "The remaining notes are on the crystal's structure and ground state.", "Nearly all the compounds of Fr from which the hull is built are copies of like elements' compounds, so a missing competing phase is likelier than usual.", "The gap of an oxide of Zn, Cd, In or tetravalent Sn in r²SCAN+rVV10 is often half the real one."], "structure": {"cell": {"a": 13.216, "b": 4.348, "c": 8.643, "beta": 121.44}, "sites": [["Fr", "4i", 0.4389, 0, 0.6759], ["In", "4i", 0.1747, 0, 0.0605], ["As", "4i", 0.198, 0, 0.7635], ["O", "2a", 0, 0, 0]], "relaxed_in": "r²SCAN+rVV10", "starting_structure": "a guess, made by putting other elements into another crystal's structure, with its cell estimated from like compounds, by learned potentials and a fit to DFT's volumes"}, "values": {"mean_charges_e": {"Fr": 0.76, "In": 0.98, "As": -1.08, "O": -1.34}, "mean_basin_volumes_Å3": {"Fr": 40.6, "In": 20.8, "As": 35.8, "O": 17.7}}, "ground_state": {"method": "r²SCAN+rVV10", "program": "our DFT code", "energy_above_hull_meV_per_atom": 0, "magnetic_order": "none"}, "run_times": {"this_property": ["Our DFT code, r²SCAN+rVV10 single point with Bader charges (7 atoms, 200 k-points): 27 s on 4 vCPUs (Intel Xeon)."]}}